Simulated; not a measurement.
{"subject": "Diffusion of C as an interstitial along the (211) twin boundary of WSi2 (C11b)", "series": ["Interstitials diffusing along the (211) twin boundary of WSi2 (C11b), in which the moving element changes", "Diffusion of C as an interstitial along grain boundaries of WSi2 (C11b), in which the boundary changes"], "method": "Plane-wave PAW r²SCAN, at a cutoff of 390 eV, with no spin–orbit coupling, zero-point energy, tunnelling or entropy. The periodic cell has 162 sites and one defect, 8.4 Å from its images. Its size is fixed, as are the atoms at its second boundary, 12.9 Å away. The perfect crystal's cell has 81 sites, and meshes that are about as dense. The perfect crystal's lowest form, and another that our calculation of its segregation found, were also relaxed in r²SCAN in a cell of 432 sites, where that method puts the other one lower. That changes its lowest energy by -0.09 eV in r²SCAN, -0.08 eV in PBEsol and -0.11 eV in RPBE, and the segregation energies count from there. The perfect crystal's barriers are still the smaller cell's. A learned potential proposed the defect's forms and the hops between them, some of several atoms at once, within about 4.5 Å of the boundary. An optimiser of ours then relaxed on r²SCAN's forces the forms that might be lowest, and the forms and saddles of the lowest routes, aiming at 0.03 eV/Å, on 4 k-points and with a Gaussian smearing of 0.25 eV. Those runs had no spin. Hops in which atoms pass from site to site in a ring round the cell, or that take an antisite about half its width from the rest of the defect, were left out. Each relaxed hop was traced from end to end, in steps that move no atom by more than about 1 Å, so a short one may have no points but its ends and its top. No frequencies were calculated. Each energy is a single point on 27 k-points, with a search for lower electronic states, extrapolated from a smearing of 0.15 eV. There the program solves a few k-points and interpolates to the rest, and the search's trials take a coarser mesh. The other methods are such single points on r²SCAN's deciding structures, on 27 k-points, scaled to their own volume of WSi2: PBEsol (390 eV, lengths × 0.9988) and RPBE (390 eV, lengths × 1.011). Lengths, charges and moments are r²SCAN's. A route is a chain of hops that carries C on without end, at least partly along the named direction, and its migration barrier is its highest point over that defect's lowest form. Each migration barrier counts from the lowest state in its own cell, so where the boundary binds the mover it can have a higher one than the crystal and still carry more.", "known_errors": "In random cases without a gap, a second search, twice as hard and on another potential, changed the easiest direction's value by 0.03 eV on average (2% of the mean value), and by over 0.1 eV in 4 of 32, and the other direction's by 0.02 eV on average (1% of the mean value), and by over 0.1 eV in 3 of 32. In tests, mostly of metals' grain boundaries, a new search in a cell of about twice the area changed the easiest direction's value by 0.15 eV on average (8% of the mean value), and by over 0.1 eV in 7 of 12, and the other direction's by 0.13 eV on average (6% of the mean value), and by over 0.1 eV in 3 of 11. One ordered boundary or interface at 0 K isn't a real one, which is more disordered and has many routes. In MoSi2 and WSi2 a defect's energy can converge slowly with the cell's size. So a weak binding's sign may differ at a lower coverage. ", "lab_check": "Too few measurements could be compared to pass or fail our migration barriers in conducting compounds. The mean error of r²SCAN was 1.56 eV for 3 loosely measured activation energies of guests in films of TiN (205% of their size, with all of ours too high). Such measurements disagree widely, and a film may have open gaps between its grains.", "clean_boundary": {"method": "r²SCAN", "crystal": "C11b", "disorientation_deg": 42.16, "energy_J_m2": 1.596, "excess_volume_A": 0.22, "work_of_separation_J_m2": 3.33, "roomiest_hole_radius_A": 2.23, "roomiest_hole_radius_in_the_bulk_A": 1.74, "repeat_in_coincidence_cells": 1, "found_by": "A search of 1,173 trials on interatomic potentials, ranked by the learned PET-MAD, varied the grains' slide, the boundary's number of atoms and its repeat, at the crystal's composition. r²SCAN relaxed the lowest candidates, and this is the lowest of those that ended soundly, or the simplest that ties with it."}, "in_the_perfect_crystal": [{"defect": "C as an interstitial", "searched": {"PET-MAD": {"starts": 34, "forms": 4, "paths": 92}, "r²SCAN": {"forms": 3, "paths": 1, "further_tops_looked_at": 12}}, "forms": [{"form": "A", "C": {"neighbours_A": {"Si": [1.83, 1.83, 1.95], "W": [2.01, 2.19]}, "next_atom_beyond_those_A": 2.47, "Voronoi_volume_A3": 8.4, "Bader_charge_e": -2.63}, "over_the_lowest_form_eV": {"r²SCAN": 0.0}}, {"form": "B", "C": {"neighbours_A": {"Si": [1.76, 1.76], "W": [1.98]}, "next_atom_beyond_those_A": 2.31, "Voronoi_volume_A3": 9.7, "Bader_charge_e": -2.37}, "over_the_lowest_form_eV": {"r²SCAN": 0.55}}], "main_hops": [{"hop": 1, "between_forms": ["A", "B"], "atoms_that_move_A": [["C", 1.69]], "C_at_the_top": {"neighbours_A": {"Si": [1.74, 1.9], "W": [1.95, 2.14]}, "next_atom_beyond_those_A": 2.66, "Voronoi_volume_A3": 9.6, "Bader_charge_e": -2.12}, "top_over_its_two_ends_eV": {"r²SCAN": [0.88, 0.33]}, "top_over_the_lowest_form_eV": {"r²SCAN": 0.88}}], "lowest_route_in_any_direction": {"hops_in_a_repeat": 4, "repeat_A": 3.21, "highest_hop": 1, "migration_barrier_eV": {"r²SCAN": 0.88, "PBEsol": 0.92, "RPBE": 0.8}}}], "at_the_boundary": [{"defect": "C as an interstitial", "searched": {"PET-MAD": {"starts": 108, "forms": 30, "paths": 303}, "r²SCAN": {"forms": 5, "paths": 6, "further_tops_looked_at": 23}}, "forms": [{"form": "A", "C": {"height_A": 0.01, "neighbours_A": {"Si": [1.82, 1.87, 1.9]}, "next_atom_beyond_those_A": 2.3, "Voronoi_volume_A3": 10.3, "Bader_charge_e": -2.61}, "atoms_between_sites": ["C", "Si"], "host_atoms_well_off_their_sites": 1, "over_the_lowest_form_eV": {"r²SCAN": 0.0}}, {"form": "B", "C": {"height_A": 0.04, "neighbours_A": {"Si": [1.86, 1.9, 1.95], "W": [2.09, 2.13]}, "next_atom_beyond_those_A": 2.69, "Voronoi_volume_A3": 9.7, "Bader_charge_e": -2.56}, "atoms_between_sites": ["C", "Si"], "over_the_lowest_form_eV": {"r²SCAN": 0.09}}, {"form": "C", "C": {"height_A": 0.69, "neighbours_A": {"Si": [1.79, 1.95, 2.03, 2.04]}, "next_atom_beyond_those_A": 2.33, "Voronoi_volume_A3": 9.7, "Bader_charge_e": -2.58}, "over_the_lowest_form_eV": {"r²SCAN": 1.28}}], "main_hops": [{"hop": 1, "between_forms": ["A", "B"], "atoms_that_move_A": [["C", 1.93]], "C_at_the_top": {"height_A": 0.17, "neighbours_A": {"Si": [1.76], "W": [1.93, 2.13]}, "next_atom_beyond_those_A": 2.43, "Voronoi_volume_A3": 11.0, "Bader_charge_e": -1.64}, "top_over_its_two_ends_eV": {"r²SCAN": [0.96, 0.87]}, "top_over_the_lowest_form_eV": {"r²SCAN": 0.96}}, {"hop": 2, "between_forms": ["C", "B"], "atoms_that_move_A": [["C", 1.71]], "C_at_the_top": {"height_A": 0.69, "neighbours_A": {"Si": [1.79, 1.95, 2.03, 2.04]}, "next_atom_beyond_those_A": 2.33, "Voronoi_volume_A3": 9.7, "Bader_charge_e": -2.58}, "top": "Its higher end, as no barrier was found between the two.", "top_over_its_two_ends_eV": {"r²SCAN": [0.0, 1.19]}, "top_over_the_lowest_form_eV": {"r²SCAN": 1.28}}, {"hop": 3, "between_forms": ["A", "C"], "atoms_that_move_A": [["C", 1.92]], "C_at_the_top": {"height_A": 0.54, "neighbours_A": {"Si": [1.87, 2.01, 2.25, 2.35], "W": [2.12, 2.26]}, "next_atom_beyond_those_A": 2.82, "Voronoi_volume_A3": 9.7, "Bader_charge_e": -2.04}, "top_over_its_two_ends_eV": {"r²SCAN": [1.66, 0.39]}, "top_over_the_lowest_form_eV": {"r²SCAN": 1.66}}], "lowest_route_along_[1-20]": {"hops_in_a_repeat": 3, "repeat_A": {"[1-20]": 2.15, "[21-5]": 3.97}, "highest_hop": 3, "migration_barrier_eV": {"r²SCAN": 1.66, "PBEsol": 1.26, "RPBE": 1.33}}, "lowest_route_along_[21-5]": {"hops_in_a_repeat": 3, "repeat_A": {"[1-20]": 2.15, "[21-5]": 3.97}, "highest_hop": 3, "migration_barrier_eV": {"r²SCAN": 1.66, "PBEsol": 1.26, "RPBE": 1.33}}}], "result": {"in the perfect crystal": {"migration_barrier_eV": {"r²SCAN": 0.88, "PBEsol": 0.92, "RPBE": 0.8}}, "along [1-20]": {"migration_barrier_eV": {"r²SCAN": 1.66, "PBEsol": 1.26, "RPBE": 1.33}}, "along [21-5]": {"migration_barrier_eV": {"r²SCAN": 1.66, "PBEsol": 1.26, "RPBE": 1.33}}, "segregation_energy_eV_negative_if_bound": {"r²SCAN": -2.79, "PBEsol": -2.43, "RPBE": -2.32}, "easiest_top_over_the_lowest_state_in_the_perfect_crystal_eV": {"r²SCAN": -1.13, "PBEsol": -1.17, "RPBE": -0.99}, "easiest_direction_less_the_perfect_crystal_eV": {"r²SCAN": 0.78, "PBEsol": 0.34, "RPBE": 0.53}, "agreement": "The methods agree on the sign. In r²SCAN, PBEsol and RPBE the migration barrier is higher along the boundary. They span 0.44 eV, or 56% of the largest.", "with_the_segregation_energy_counted": {"about": "That difference plus the segregation energy is the change in the activation energy of the flux that this defect carries, while it's dilute and in equilibrium with the perfect crystal. A strongly bound one soon fills its sites, and then gains less. Another defect may carry more.", "easiest_direction_less_the_perfect_crystal_eV": {"r²SCAN": -2.01, "PBEsol": -2.09, "RPBE": -1.79}, "agreement": "The methods agree on the sign. In r²SCAN, PBEsol and RPBE that flux has a lower activation energy along the boundary. They span 0.30 eV, or 14% of the largest."}, "log10_rates": {"about": "The common logarithm of (kT/h) exp(−E/kT), per second, with that migration barrier as E. The prefactor is assumed, and entropies and correlation are left out, so it may be off by a few powers of ten. It's for a defect that is already there.", "at_100_C": {"easiest direction": {"r²SCAN": -9.5, "PBEsol": -4.1, "RPBE": -5.1, "spread": 5.4}, "perfect crystal": {"r²SCAN": 1.0, "PBEsol": 0.5, "RPBE": 2.1, "spread": 1.6}}, "at_400_C": {"easiest direction": {"r²SCAN": 0.7, "PBEsol": 3.7, "RPBE": 3.2, "spread": 3.0}, "perfect crystal": {"r²SCAN": 6.6, "PBEsol": 6.3, "RPBE": 7.2, "spread": 0.9}}}}, "structures": {"of": "C as an interstitial, at the boundary, relaxed in r²SCAN", "cell_A": [[9.3358, 3.9674, 0.0], [-2.8725, 7.9348, 0.0], [0.0, 0.0, 25.8618]], "boundary_at_z_A": 12.93, "symbols": "Si Si W Si W Si Si W Si Si Si W Si W Si Si W Si Si Si W Si W Si Si W Si Si W Si Si W Si Si W Si Si W Si Si W Si Si W Si Si W Si Si Si W Si W Si Si W Si Si W Si Si W Si Si W Si Si W Si Si W Si Si W Si Si W Si Si W Si Si W Si Si W Si Si W Si Si W Si Si Si W Si W Si Si W Si Si W Si Si W Si Si W Si Si W Si Si W Si Si W Si Si W Si Si W Si Si W Si Si W Si Si W Si Si W Si Si Si W Si W Si Si W Si Si W Si Si W Si Si W Si Si W Si Si W Si C", "lowest_form_A": [[1.05, 0.14, 0.0], [3.85, -2.56, 0.0], [5.83, -1.08, 0.0], [2.86, 1.69, 1.21], [2.89, -0.89, 1.57], [5.04, 0.48, 1.99], [5.04, 0.48, 23.87], [2.89, -0.89, 24.29], [2.86, 1.69, 24.65], [3.21, 4.11, 0.0], [6.0, 1.41, 0.0], [7.98, 2.88, 0.0], [5.01, 5.66, 1.21], [5.04, 3.08, 1.57], [7.2, 4.45, 1.99], [7.2, 4.45, 23.87], [5.04, 3.08, 24.29], [5.01, 5.66, 24.65], [5.36, 8.08, 0.0], [8.16, 5.38, 0.0], [10.14, 6.85, 0.0], [7.16, 9.62, 1.21], [7.2, 7.05, 1.57], [9.35, 8.41, 1.99], [9.35, 8.41, 23.87], [7.2, 7.05, 24.29], [7.16, 9.62, 24.65], [5.06, -2.06, 2.44], [2.14, 3.31, 2.96], [2.13, 0.74, 3.42], [4.31, 2.17, 3.86], [4.3, -0.4, 4.34], [4.3, -2.95, 4.83], [1.44, 2.44, 5.26], [1.43, -0.13, 5.76], [3.58, 1.27, 6.22], [3.59, -1.27, 6.68], [5.74, 0.13, 7.16], [5.74, -2.45, 7.65], [2.87, 2.95, 8.08], [2.86, 0.4, 8.58], [2.84, -2.18, 9.04], [5.02, -0.75, 9.46], [5.04, -3.3, 9.96], [2.1, 2.07, 10.48], [2.1, -0.47, 10.91], [4.25, 0.88, 11.36], [4.15, -1.75, 11.61], [6.59, -0.21, 12.31], [3.29, 2.59, 12.94], [1.35, 1.09, 12.93], [4.18, -1.71, 14.3], [4.25, 0.88, 14.51], [2.11, -0.47, 14.95], [2.12, 2.06, 15.39], [5.04, -3.31, 15.9], [5.06, -0.73, 16.38], [2.86, -2.17, 16.83], [2.87, 0.4, 17.28], [2.88, 2.95, 17.78], [5.74, -2.44, 18.21], [5.74, 0.13, 18.71], [3.6, -1.26, 19.18], [3.59, 1.27, 19.64], [1.44, -0.13, 20.1], [1.44, 2.44, 20.6], [4.3, -2.95, 21.03], [4.31, -0.4, 21.52], [4.32, 2.17, 22.0], [2.13, 0.74, 22.44], [2.14, 3.31, 22.91], [5.06, -2.06, 23.42], [7.22, 1.9, 2.44], [4.3, 7.28, 2.96], [4.28, 4.71, 3.42], [6.47, 6.14, 3.85], [6.46, 3.57, 4.34], [6.45, 1.01, 4.83], [3.59, 6.41, 5.26], [3.59, 3.84, 5.76], [5.74, 5.23, 6.22], [5.74, 2.7, 6.69], [7.89, 4.09, 7.16], [7.9, 1.52, 7.62], [5.02, 6.92, 8.09], [5.03, 4.35, 8.58], [5.01, 1.79, 9.05], [7.2, 3.21, 9.5], [7.17, 0.62, 10.02], [4.29, 6.0, 10.47], [4.28, 3.48, 10.92], [6.44, 4.83, 11.34], [6.44, 2.32, 11.76], [8.28, 3.8, 12.97], [5.61, 6.46, 12.99], [3.5, 5.08, 12.91], [6.45, 2.21, 14.13], [6.46, 4.81, 14.53], [4.31, 3.48, 14.95], [4.28, 6.03, 15.36], [7.2, 0.65, 15.92], [7.21, 3.2, 16.37], [5.02, 1.8, 16.8], [5.03, 4.36, 17.28], [5.03, 6.91, 17.78], [7.89, 1.52, 18.21], [7.9, 4.1, 18.71], [5.75, 2.7, 19.17], [5.74, 5.23, 19.64], [3.59, 3.84, 20.1], [3.6, 6.41, 20.6], [6.46, 1.02, 21.03], [6.46, 3.57, 21.52], [6.47, 6.14, 22.0], [4.28, 4.71, 22.44], [4.3, 7.28, 22.91], [7.22, 1.9, 23.42], [9.37, 5.87, 2.44], [6.45, 11.25, 2.96], [6.44, 8.68, 3.42], [8.62, 10.11, 3.86], [8.61, 7.54, 4.34], [8.61, 4.98, 4.83], [5.75, 10.38, 5.26], [5.74, 7.8, 5.76], [7.89, 9.2, 6.22], [7.9, 6.66, 6.69], [10.04, 8.06, 7.16], [10.04, 5.49, 7.65], [7.17, 10.89, 8.08], [7.16, 8.33, 8.59], [7.17, 5.75, 9.05], [9.35, 7.19, 9.51], [9.33, 4.62, 9.96], [6.42, 9.99, 10.48], [6.47, 7.41, 10.92], [8.58, 8.82, 11.35], [8.62, 6.24, 11.74], [10.41, 7.81, 12.96], [7.64, 10.51, 12.93], [5.72, 8.99, 12.93], [8.62, 6.25, 14.13], [8.59, 8.83, 14.51], [6.45, 7.44, 14.97], [6.42, 10.0, 15.39], [9.34, 4.63, 15.89], [9.36, 7.19, 16.36], [7.18, 5.75, 16.81], [7.18, 8.33, 17.28], [7.18, 10.89, 17.78], [10.04, 5.49, 18.21], [10.05, 8.07, 18.7], [7.9, 6.67, 19.17], [7.9, 9.2, 19.64], [5.75, 7.8, 20.1], [5.75, 10.38, 20.6], [8.61, 4.98, 21.03], [8.62, 7.54, 21.52], [8.62, 10.11, 22.01], [6.44, 8.68, 22.44], [6.45, 11.25, 22.91], [9.37, 5.87, 23.42], [4.94, -0.66, 12.94]], "top_of_the_easiest_route_A": [[1.05, 0.14, 0.0], [3.85, -2.56, 0.0], [5.83, -1.08, 0.0], [2.86, 1.69, 1.21], [2.89, -0.89, 1.57], [5.04, 0.48, 1.99], [5.04, 0.48, 23.87], [2.89, -0.89, 24.29], [2.86, 1.69, 24.65], [3.21, 4.11, 0.0], [6.0, 1.41, 0.0], [7.98, 2.88, 0.0], [5.01, 5.66, 1.21], [5.04, 3.08, 1.57], [7.2, 4.45, 1.99], [7.2, 4.45, 23.87], [5.04, 3.08, 24.29], [5.01, 5.66, 24.65], [5.36, 8.08, 0.0], [8.16, 5.38, 0.0], [10.14, 6.85, 0.0], [7.16, 9.62, 1.21], [7.2, 7.05, 1.57], [9.35, 8.41, 1.99], [9.35, 8.41, 23.87], [7.2, 7.05, 24.29], [7.16, 9.62, 24.65], [5.06, -2.06, 2.44], [2.14, 3.31, 2.95], [2.13, 0.74, 3.42], [4.31, 2.17, 3.86], [4.3, -0.4, 4.33], [4.3, -2.95, 4.83], [1.44, 2.44, 5.26], [1.43, -0.13, 5.75], [3.58, 1.27, 6.22], [3.59, -1.27, 6.68], [5.73, 0.13, 7.15], [5.73, -2.44, 7.65], [2.86, 2.95, 8.08], [2.86, 0.4, 8.56], [2.86, -2.19, 9.02], [5.03, -0.74, 9.49], [5.02, -3.32, 9.95], [2.11, 2.05, 10.45], [2.12, -0.51, 10.84], [4.26, 0.91, 11.33], [4.22, -1.68, 11.7], [6.18, -0.11, 12.79], [3.33, 2.61, 12.89], [1.53, 0.91, 12.95], [4.5, -1.69, 14.14], [4.3, 0.91, 14.5], [2.03, -0.56, 15.13], [2.13, 2.06, 15.43], [5.04, -3.31, 15.91], [5.07, -0.73, 16.37], [2.89, -2.2, 16.84], [2.89, 0.4, 17.29], [2.88, 2.95, 17.79], [5.75, -2.44, 18.21], [5.75, 0.13, 18.71], [3.6, -1.27, 19.18], [3.6, 1.27, 19.65], [1.45, -0.13, 20.1], [1.45, 2.44, 20.6], [4.31, -2.95, 21.03], [4.31, -0.4, 21.53], [4.32, 2.17, 22.01], [2.13, 0.74, 22.44], [2.15, 3.31, 22.91], [5.07, -2.06, 23.42], [7.22, 1.9, 2.44], [4.3, 7.28, 2.95], [4.28, 4.71, 3.42], [6.47, 6.14, 3.86], [6.46, 3.57, 4.34], [6.45, 1.01, 4.83], [3.59, 6.41, 5.26], [3.59, 3.84, 5.75], [5.74, 5.24, 6.22], [5.74, 2.7, 6.68], [7.89, 4.1, 7.16], [7.88, 1.52, 7.65], [5.02, 6.92, 8.08], [5.02, 4.36, 8.57], [5.01, 1.79, 9.04], [7.19, 3.22, 9.5], [7.17, 0.65, 9.98], [4.26, 6.03, 10.48], [4.28, 3.49, 10.89], [6.42, 4.85, 11.34], [6.45, 2.3, 11.72], [8.31, 3.81, 12.91], [5.49, 6.52, 12.94], [3.48, 5.08, 12.9], [6.48, 2.28, 14.13], [6.44, 4.85, 14.5], [4.31, 3.51, 14.92], [4.3, 6.04, 15.39], [7.2, 0.66, 15.91], [7.21, 3.23, 16.35], [5.04, 1.8, 16.84], [5.03, 4.36, 17.28], [5.04, 6.92, 17.78], [7.9, 1.53, 18.21], [7.9, 4.1, 18.7], [5.76, 2.7, 19.18], [5.75, 5.24, 19.64], [3.6, 3.84, 20.1], [3.6, 6.41, 20.61], [6.46, 1.02, 21.03], [6.47, 3.57, 21.53], [6.47, 6.14, 22.01], [4.29, 4.71, 22.44], [4.3, 7.28, 22.91], [7.22, 1.9, 23.42], [9.37, 5.87, 2.44], [6.45, 11.25, 2.95], [6.44, 8.68, 3.42], [8.62, 10.11, 3.86], [8.61, 7.53, 4.34], [8.61, 4.98, 4.83], [5.74, 10.37, 5.26], [5.74, 7.8, 5.76], [7.89, 9.2, 6.22], [7.89, 6.66, 6.69], [10.04, 8.06, 7.15], [10.04, 5.49, 7.65], [7.17, 10.88, 8.08], [7.17, 8.33, 8.57], [7.16, 5.76, 9.06], [9.35, 7.17, 9.49], [9.33, 4.62, 9.98], [6.41, 9.98, 10.48], [6.44, 7.43, 10.92], [8.6, 8.79, 11.3], [8.58, 6.24, 11.75], [10.4, 7.8, 12.89], [7.67, 10.42, 12.89], [5.63, 9.0, 12.92], [8.65, 6.24, 14.08], [8.61, 8.8, 14.53], [6.48, 7.44, 14.92], [6.41, 9.97, 15.36], [9.35, 4.63, 15.9], [9.36, 7.18, 16.36], [7.18, 5.76, 16.8], [7.19, 8.33, 17.29], [7.18, 10.88, 17.79], [10.05, 5.49, 18.21], [10.06, 8.06, 18.71], [7.9, 6.67, 19.17], [7.9, 9.2, 19.64], [5.75, 7.8, 20.1], [5.76, 10.38, 20.6], [8.62, 4.98, 21.03], [8.62, 7.54, 21.52], [8.63, 10.11, 22.01], [6.44, 8.68, 22.44], [6.45, 11.25, 22.91], [9.37, 5.87, 23.42], [3.17, -0.56, 13.47]]}, "notes_on_the_results": {"doubts": ["For C as an interstitial, at the boundary: its lowest form also has Si of the clean cell over 0.7 Å from any site, as when the guest pushes an atom aside or takes its place."]}, "run_times": ["search for forms and paths on the learned potential PET-MAD (163 atoms): 4,214 s on 16 vCPUs (AMD EPYC).", "r²SCAN relaxations of forms, paths and saddles in the DFT code, 36 runs (82 to 163 atoms): 76 to 3,574 s each on 8 vCPUs (AMD EPYC, Intel Xeon).", "search for forms and paths on the learned potential PET-MAD, 22 runs (82 to 163 atoms): 5 to 3,368 s each on 8 vCPUs (AMD EPYC, Intel Xeon).", "r²SCAN single point, with a search for lower electronic states, in the DFT code, 8 runs (163 to 433 atoms): 28 to 61 s each on one H100.", "PBEsol stresses of the perfect crystal, for its lattice, in the DFT code (3 atoms): 22 s on 16 vCPUs (AMD EPYC).", "PBEsol single point, with a search for lower electronic states, in the DFT code, 5 runs (163 to 433 atoms): 24 to 32 s each on one H100.", "RPBE stresses of the perfect crystal, for its lattice, in the DFT code (3 atoms): 25 s on 16 vCPUs (AMD EPYC).", "RPBE single point, with a search for lower electronic states, in the DFT code, 5 runs (163 to 433 atoms): 19 to 35 s each on one H100.", "r²SCAN single point, with a search for lower electronic states, in the DFT code (162 atoms): 395 s on 16 vCPUs (AMD EPYC).", "PBEsol single point, with a search for lower electronic states, in the DFT code (162 atoms): 316 s on 16 vCPUs (AMD EPYC).", "RPBE single point, with a search for lower electronic states, in the DFT code (162 atoms): 267 s on 16 vCPUs (AMD EPYC).", "r²SCAN single point, with a search for lower electronic states, in the DFT code, 5 runs (81 to 82 atoms): 298 to 390 s each on 8 vCPUs (AMD EPYC, Intel Xeon).", "PBEsol single point, with a search for lower electronic states, in the DFT code, 4 runs (81 to 82 atoms): 93 to 498 s each on 8 vCPUs (AMD EPYC, Intel Xeon).", "RPBE single point, with a search for lower electronic states, in the DFT code, 4 runs (81 to 82 atoms): 140 to 310 s each on 8 vCPUs (AMD EPYC, Intel Xeon).", "r²SCAN relaxation (82 atoms): 100 s on 8 vCPUs (Intel Xeon).", "r²SCAN relaxation, 2 runs (433 atoms): 15 to 18 s each on one H100."]}